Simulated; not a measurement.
{"property": "local vibrational modes of a defect", "host": "α-Al₂O₃", "formula": "Al2O3", "defect": "C on a site of O paired with Ge on a site of Al", "symbol": "C_O–Ge_Al", "charge": "+1", "space_group_of_the_host": "R-3c", "series": ["Local modes of C on a site of O paired with another defect, in α-Al₂O₃", "Local modes of C_O–Ge_Al in α-Al₂O₃, by charge", "Local modes of C_O–Ge_Al(+1) across hosts"], "method": "Every value is calculated by DFT, and not measured, in the plane-wave PAW program VASP 6.6.1, and is in the meta-GGA r²SCAN unless it's under another method's name. The cell has 80 sites, on the lattice of r²SCAN in our DFT code, with one mean-value k-point, a cutoff of 500 eV and the PAW files Al, C_GW_new, Ge_d and O_GW_new. Its charge has a uniform background, and its forces no correction for that. Each run began with a rough one in PBEsol, from neutral atoms, whose mismatch in charge can set off a BRMIX warning there. The form and spin that it starts from were the lowest at this charge in HSE06, in a search of many sites, shapes and spins in our DFT code, on an earlier build, in which this charge is stable for some Fermi levels. That leaves out states whose carrier spreads into the host's bands. Such a search misses a lower form in about 4% of cases. r²SCAN relaxed that start, and moved the light atom (C#1) by ±0.02 Å along three axes. The other force constants began as the perfect supercell's in r²SCAN, with guessed springs for new bonds. Those that a local mode needs were then calculated, by further moves along it, until at least 95% of it lay along calculated moves. That analysis is by our own code. To compare methods, the screened hybrid HSE06 and the GGAs PBEsol and RPBE were each set to relax the defect in that cell, and to move it there along the highest of those modes, up to three (only the highest of a degenerate set), allowing for a small change in their shape. All keep that one lattice. Each method's own would change its values. There is no dispersion term, spin–orbit coupling, temperature or zero-point expansion of the lattice.", "lab_check": "For modes of heavier atoms, r²SCAN passed a check against 45 measured lines in semiconductors, with none in an oxide. It found no mode for one. Its harmonic values of the rest were 2.0% off on average and 9% at worst, and its changes between defects in one host were 8% off, with the right sign in 269 of the 270 that were over 3%. HSE06 was about 2% off, and PBEsol and RPBE 3 to 4% too low. Over both H and heavier atoms, 45 isotope shifts were 4.6% off. Most of the measured lines were read in abstracts, reviews and tables, and no mode in a gap of the host's bands was among them.", "known_error": "In 95 defects in oxides, nitrides and other crystals with wide gaps, a cell of about twice this size changed local modes by 0.5% on average and 2.6% at most, but for one that relaxed otherwise. A 2×2×2 k-mesh changed those of about 120 defects by 0.2% on average and 3% at most. Harder PAW files at 950 eV changed 115 defects' modes by 0.5% on average and 7% at most. Moving every atom changed three defects' by at most 0.2%. A mode near a band's edge can count as local in one cell and not in another, and one can be missed if it's weakly localised, above all in a gap, or if it lies mostly on a displaced neighbour. Under 1,000 cm⁻¹ HSE06's values, which come from its forces, are now and then rough. ", "definitions": "A local mode here lies outside the perfect crystal's phonon bands (over 1% above their top, or in a gap and 2.5% clear of them), and has at least 30% of its kinetic energy on the light atoms and their neighbours. The defect's other atoms may have modes of their own, which are given apart, and only where they were calculated and lie over 2% above the bands. The point group is that of the atoms within about 3 Å of the defect, to 0.05 Å. Modes that it makes degenerate are given as one, at their mean, since the cell's shape and its k-points can split them, and can lower the point group too. Wavenumbers are harmonic unless they're called anharmonic, and are for each element's commonest isotope. Whether a mode shows in infrared absorption or Raman scattering isn't calculated. A light atom's force constants and own wavenumbers are with every other atom held, along its three principal axes, and aren't lines of a spectrum. Its quartiles are those of the wavenumbers among which its kinetic energy along that axis is shared once all atoms move. Inside the host's bands these are rough, since they rest mostly on the perfect crystal's force constants, and are no sharp lines. A small v is a vacancy.", "structure_in_r²SCAN": {"shape": "One Ge lies on a 6-fold site of Al, with 1 C at 1.86 Å and 5 O at 1.87 to 2.03 Å. One C lies on a 4-fold site of O, with 1 Ge at 1.86 Å and 3 Al at 1.97 to 2.18 Å. Those two atoms are 1.86 Å apart.", "point_group": "C1", "atoms_Å": {"C#1": "0.000 0.000 0.000", "Ge#2": "-0.787 1.425 0.896", "Al#3": "1.756 -0.044 -0.903", "Al#4": "-0.701 -1.444 -1.352", "Al#5": "-0.784 -1.456 1.418"}, "largest_force_left_eV/Å": 0.003}, "electrons_in_r²SCAN": {"net_spin_μB": 2, "moments_in_the_atoms'_spheres_μB": {"C#1": 0.9}, "least_gap_within_one_spin_at_the_k_point_eV": 2.23, "energies_of_other_net_spins_above_it_unrelaxed_eV": {"0 μB, with every electron paired (opposed spins weren't tried, and may lie lower)": 0.77, "4 μB": 6.28}}, "top_of_the_host's_phonon_bands_in_r²SCAN": "877 cm⁻¹, from the force constants of a perfect cell of 190 sites. Those lack the long-range field of the longest longitudinal optical waves, which may lie higher, or in a gap. Without that field a gap among the optical bands can also close, and a mode in it then isn't listed.", "local_modes": [{"r²SCAN_wavenumber_cm⁻¹": 923, "degeneracy": 1, "lies": "5% above the host's phonon bands, but so near them that the longest longitudinal optical waves, which the cell lacks, may reach it", "shares_of_its_kinetic_energy": {"C#1": 0.83, "Ge#2": 0.05, "Al#3": 0.03}, "moves_for_a_longest_of_1": {"C#1": "0.50 -0.62 -0.60", "Ge#2": "-0.04 0.08 0.05", "Al#3": "-0.10 0.02 0.08", "Al#4": "0.00 0.04 0.05"}, "changes_of_bonds_with_those_moves": {"C#1–Ge#2": 1.08, "C#1–Al#3": -0.86, "C#1–Al#4": -0.71, "C#1–Al#5": 0.17}, "direction_of_C#1's_move": "53° from the c axis", "isotopes_in_r²SCAN": [{"change": "¹³C in place of ¹²C at C#1", "wavenumber_cm⁻¹": 893, "shift_cm⁻¹": -29.3}], "by_method_cm⁻¹": {"r²SCAN": 923, "HSE06": 921, "PBEsol": 906, "RPBE": 917}, "methods'_range_as_%_of_their_mean": 1.9}], "light_atoms_in_r²SCAN": [{"atom": "C#1", "neighbours_Å": {"Ge#2": 1.859, "Al#3": 1.974, "Al#4": 2.098, "Al#5": 2.178}, "principal_axes": [{"axis": "-0.49 0.64 0.59", "force_constant_eV/Å²": 33.3, "own_wavenumber_cm⁻¹": 869, "quartiles_cm⁻¹": [920, 920, 920]}, {"axis": "-0.60 -0.74 0.30", "force_constant_eV/Å²": 14.7, "own_wavenumber_cm⁻¹": 577, "quartiles_cm⁻¹": [480, 590, 650]}, {"axis": "0.63 -0.20 0.75", "force_constant_eV/Å²": 7.57, "own_wavenumber_cm⁻¹": 414, "quartiles_cm⁻¹": [350, 400, 440]}]}], "bonds_by_method_Å": {"C#1–Ge#2": {"r²SCAN": 1.859, "HSE06": 1.861, "PBEsol": 1.857, "RPBE": 1.858}}, "host_crystal": {"primitive_cell_Å": ["-4.7596 0.0000 0.0000", "2.3798 -4.1219 0.0000", "-2.3798 1.3740 4.3321"], "supercell_matrices": {"80 sites": [[-2, -2, 0], [-2, 0, 0], [0, 0, -2]]}}, "run_times": ["r²SCAN relaxation, force constants and local modes, in VASP, in the small cell (80 atoms): 1,667 s on 16 vCPUs (AMD EPYC).", "HSE06 relaxation and displacements, in VASP, in the small cell (80 atoms): 1,223 s on 32 vCPUs (AMD EPYC).", "PBEsol relaxation and displacements, in VASP, in the small cell (80 atoms): 524 s on 16 vCPUs (Intel Xeon).", "RPBE relaxation and displacements, in VASP, in the small cell (80 atoms): 274 s on 16 vCPUs (Intel Xeon).", "r²SCAN single point at another spin, in VASP, in the small cell, 2 runs (80 atoms): 67 to 136 s each on 16 vCPUs (AMD EPYC)."]}